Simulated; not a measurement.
{"series": "N at the Σ9 (221)[1-10] symmetric tilt boundary of fcc metals", "what_changes": "the host", "about": "These values are gathered from the members' own records, and the series may have further members that aren't given here. A pair of members is compared in the methods that have both. The methods disagree on it if two put it in opposite orders, each by more than any stated margin, and it's otherwise too close to tell if one is within that margin. Signs are counted likewise. A percentage is null where the mean size is within the margin. Agreement between methods doesn't show that they're right.", "quantities": [{"quantity": "segregation energy, in eV: the guest's lowest form at the boundary less its lowest in the bulk, so negative where it's bound", "methods_and_checks": ["r²SCAN relaxations, from a learned potential's search, with the other methods as single points on those structures, scaled to their own lattices. They're at 0 K, with one guest in a small periodic cell. In our tests on 14 cases in metals, twice the area moved the lowest segregation energy by 0.04 eV on average (6% of the mean size, and at most 0.20 eV), and the change in the work of separation by 0.05 eV on average (5% of the mean size, and at most 0.39 eV). Harder searches on other potentials found a form over 0.05 eV lower, in the bulk or at the boundary, in none of 40 random cases, and on the faces in 1 of 40. This sort missed its lab check, of segregation energies in metals. Differences between guests' enthalpies in one metal were off by 0.43 eV, or 139% of their measured size. The median of three of our higher-energy boundaries stood for a polycrystal. Ours is the lowest site's energy at 0 K, while a measurement is made hot, and averages over many sites."], "members": [{"member": "Cu", "r²SCAN": -0.58, "PBEsol": -0.61, "RPBE": -0.39}, {"member": "Rh", "r²SCAN": -1.09, "PBEsol": -1.09, "RPBE": -0.95}, {"member": "Ir", "r²SCAN": -1.14, "PBEsol": -1.39, "RPBE": -1.08}], "agreement": {"margin": 0.05, "all methods": {"on_each_member's_sign": {"agree": 3, "disagree": 0}, "on_each_pair's_order": {"agree": 2, "disagree": 0, "too_close_to_tell": 1}}, "PBEsol against r²SCAN": {"on_each_member's_sign": {"agree": 3, "disagree": 0}, "on_each_pair's_order": {"agree": 2, "disagree": 0, "too_close_to_tell": 1}, "mean_difference": -0.0933, "mean_absolute_difference_as_percent_of_the_mean_size": 10.0, "mean_absolute_difference_in_changes_between_members_as_percent_of_their_mean_size": 44.6}, "RPBE against r²SCAN": {"on_each_member's_sign": {"agree": 3, "disagree": 0}, "on_each_pair's_order": {"agree": 2, "disagree": 0, "too_close_to_tell": 1}, "mean_difference": 0.13, "mean_absolute_difference_as_percent_of_the_mean_size": 13.9, "mean_absolute_difference_in_changes_between_members_as_percent_of_their_mean_size": 23.2}}}, {"quantity": "change in the ideal work of separation, in eV for each guest, when the boundary is parted into two free faces, with the guest in its lowest form on or just under either face", "methods_and_checks": ["r²SCAN relaxations, from a learned potential's search, with the other methods as single points on those structures, scaled to their own lattices. They're at 0 K, with one guest in a small periodic cell. In our tests on 14 cases in metals, twice the area moved the lowest segregation energy by 0.04 eV on average (6% of the mean size, and at most 0.20 eV), and the change in the work of separation by 0.05 eV on average (5% of the mean size, and at most 0.39 eV). Harder searches on other potentials found a form over 0.05 eV lower, in the bulk or at the boundary, in none of 40 random cases, and on the faces in 1 of 40. This sort passed its lab check, of the sign of a guest's effect on cohesion in metals. Most of those measurements are loose, and the size of the change is unchecked."], "members": [{"member": "Cu", "r²SCAN": -0.37, "PBEsol": -0.36, "RPBE": -0.39}, {"member": "Rh", "note": "In r²SCAN, on the faces, the cell without the guest is magnetic, which may be an artefact.", "r²SCAN": -1.04, "PBEsol": -1.03, "RPBE": -1.14}, {"member": "Ir", "r²SCAN": -2.32, "PBEsol": -2.21, "RPBE": -2.4}], "agreement": {"margin": 0.05, "all methods": {"on_each_member's_sign": {"agree": 3, "disagree": 0}, "on_each_pair's_order": {"agree": 3, "disagree": 0}}, "PBEsol against r²SCAN": {"on_each_member's_sign": {"agree": 3, "disagree": 0}, "on_each_pair's_order": {"agree": 3, "disagree": 0}, "mean_difference": 0.0433, "mean_absolute_difference_as_percent_of_the_mean_size": 3.5, "mean_absolute_difference_in_changes_between_members_as_percent_of_their_mean_size": 5.1}, "RPBE against r²SCAN": {"on_each_member's_sign": {"agree": 3, "disagree": 0}, "on_each_pair's_order": {"agree": 3, "disagree": 0}, "mean_difference": -0.0667, "mean_absolute_difference_as_percent_of_the_mean_size": 5.4, "mean_absolute_difference_in_changes_between_members_as_percent_of_their_mean_size": 4.1}}}]}